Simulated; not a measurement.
{"formula": "Na3ReO4(OH)2", "space_group": "P2_1/m", "property": "orbital make-up of the electronic states", "method": {"name": "r²SCAN, with Löwdin's projections of the states", "program": "our DFT code", "known_error": "In our tests on 61 crystals, our DFT code and VASP agreed within 0.05 eV on a centre and 1 point on a share nine times in ten, but another choice of orbitals often changes a share by 10 to 60% of itself, and typically moves a centre by 0.1 eV, or by 0.3 for an early metal's d and 0.7 for a metal's p."}, "notes": ["Our DFT code projects the states on free atoms' orbitals, made orthogonal by Löwdin's method, and our own script averages over energy, so counts and shares are approximate.", "A shell's centre is the mean energy of the middle 80% of its filled states, over all its element's atoms, and its marks are the means around their 10% and 90% points. Its count includes its share of the bonds, so a formally empty shell has one too.", "What a shell has below the lowest energy that is counted, as in the 2s bands of N, O and F, is left out, so its count can be short.", "Energies are from the valence-band top, and states are counted down to −12 eV. A shell may have gaps between its marks, so its centre is a mean and needn't be a level. Weight in a distant band can pull a mark far out, and the centre too.", "The shares of the highest filled and the lowest empty state are means over any states that are degenerate with them. Those within 0.3 eV can differ, since a flatter band nearby can outweigh that state.", "The rest of the states lies in shells that aren't named, such as most elements' outer s, or in no orbital, as between the atoms. Most metals' empty p shells aren't projected on, so their neighbours' counts and shares take in part of that weight.", "These states are calculated without spin–orbit coupling, which would split Re 5d.", "The remaining notes are on the crystal's structure and ground state.", "The gap in r²SCAN is typically 20 to 30% too narrow, by our tests."], "values": {"filled_shells": {"Re 5d": {"electrons_per_atom": 3.8, "centre_eV": -4.42, "lower_mark_eV": -5.5, "upper_mark_eV": -3.3}, "O 2p": {"electrons_per_atom": 4.9, "centre_eV": -1.89, "lower_mark_eV": -4.9, "upper_mark_eV": -0.1}, "H 1s": {"electrons_per_atom": 0.3, "centre_eV": -4.77, "lower_mark_eV": -5.6, "upper_mark_eV": -2.4}}, "shares_within_0.3_eV_of_the_valence_band_top_percent": {"O 2p": 98, "the rest": 2}, "shares_within_0.3_eV_of_the_conduction_band_bottom_percent": {"Re 5d": 54, "O 2p": 39, "the rest": 6}, "shares_of_the_highest_filled_state_percent": {"O 2p": 98, "the rest": 2}, "shares_of_the_lowest_empty_state_percent": {"Re 5d": 55, "O 2p": 37, "the rest": 7}}, "structure": {"cell": {"a": 5.736, "b": 9.235, "c": 5.844, "beta": 117.02}, "sites": [["Na", "2e", 0.0367, 0.25, 0.4907], ["Na", "4f", 0.4467, 0.0784, 0.2542], ["Re", "2e", 0.7767, 0.25, 0.8807], ["O", "2e", 0.1267, 0.25, 0.0152], ["O", "2e", 0.4659, 0.25, 0.5994], ["O", "4f", 0.1761, 0.5846, 0.3595], ["O", "4f", 0.2654, 0.6076, 0.9379], ["H", "4f", 0.0127, 0.5337, 0.2614]], "relaxed_in": "r²SCAN", "starting_structure": "a guess, made by putting other elements into another crystal's structure, and relaxing or resizing it with learned potentials"}, "ground_state": {"method": "r²SCAN", "program": "our DFT code", "energy_above_hull_meV_per_atom": 0, "magnetic_order": "none"}, "run_times": {"this_property": ["Our DFT code, r²SCAN single point with density of states (24 atoms, 75 k-points, 726-point k-mesh for the density of states): 67 s on 16 vCPUs (Intel Xeon)."]}}